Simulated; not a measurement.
{"series": "Pairs of C on a site of O with a defect between the sites in monoclinic HfO2, at the charge 0", "what_changes": "the partner", "about": "These values are gathered from the members' own records, and the series may have further members that aren't given here. A pair of members is compared in the methods that have both. The methods disagree on it if two put it in opposite orders, each by more than any stated margin, and it's otherwise too close to tell if one is within that margin. Signs are counted likewise. A percentage is null where the mean size is within the margin. Agreement between methods doesn't show that they're right.", "quantities": [{"quantity": "the relaxation volume, in Å³", "methods_and_checks": ["Plane-wave PAW DFT, from supercells' stresses, with each method on its own lattice. Against measurements, and as a share of their mean size, HSE06 missed the volumes of 12 dopants in Si, Ge, GaAs and diamond by 20% on average, the pressure shifts of 16 levels in Si, Ge, GaAs and InP by 19%, and the traceless dipoles of 6 defects in Si and diamond by 26%, with every clear sign right. Most of those levels' shifts are largely the band's own. No other host was checked, and so no oxide or nitride."], "members": [{"member": "an interstitial Cu", "HSE06": 10.7, "DD-r²SCAN": 11.7, "r²SCAN": 11.5}, {"member": "an interstitial Li", "HSE06": 7.1, "DD-r²SCAN": 8.1, "r²SCAN": 7.8}], "agreement": {"margin": 0.7, "all methods": {"on_each_member's_sign": {"agree": 2, "disagree": 0}, "on_each_pair's_order": {"agree": 1, "disagree": 0}}, "DD-r²SCAN against HSE06": {"on_each_member's_sign": {"agree": 2, "disagree": 0}, "on_each_pair's_order": {"agree": 1, "disagree": 0}, "mean_difference": 1.0, "mean_absolute_difference_as_percent_of_the_mean_size": 11.2, "mean_absolute_difference_in_changes_between_members_as_percent_of_their_mean_size": 0.0}, "r²SCAN against HSE06": {"on_each_member's_sign": {"agree": 2, "disagree": 0}, "on_each_pair's_order": {"agree": 1, "disagree": 0}, "mean_difference": 0.75, "mean_absolute_difference_as_percent_of_the_mean_size": 8.4, "mean_absolute_difference_in_changes_between_members_as_percent_of_their_mean_size": 2.8}}}]}